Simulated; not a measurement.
{"property": "segregation of a dopant, solute or vacancy to a planar fault", "host": "Rh", "host_structure": "fcc", "fault": "top of the slip by 1/6[1 1 -2] on (1 1 1)", "guest": "Zr on a site of Rh", "series": ["Guests on sites of Rh at the top of the slip by 1/6[1 1 -2] on (1 1 1) in fcc Rh"], "definition": "A segregation energy is that of the cell with the guest at a site, less that with it at the reference, 9.9 Å from the fault's middle. A negative one means that the fault binds the guest. The crystal has slipped by 0.56 of the vector, where its energy is highest, so a negative one lowers the barrier to slip.", "method": "r²SCAN, with plane waves and PAW, in a fixed periodic cell of 120 sites, in which the faults lie 22 Å apart and the guest 9.3 Å from its images. The learned potential PET-MAD, which knows no charge, relaxed 15 starts, with the guest or its neighbours pushed off each site. r²SCAN relaxed every atom, from each ideal site, keeping each start's symmetry, with each atomic plane's centre held sideways. The plane waves faded out smoothly about a cutoff of 450 eV, with Gaussian smearing of 0.2 eV, and energies are taken to zero width. It was relaxed on 4×4×1 k-points, and its energy is on 7×7×2. The DFT code's search for lower electronic states ran on each final structure, on the coarser mesh, and included magnetic ones. PBEsol and RPBE repeated the main sites as single points on r²SCAN's structures, at 360 and 360 eV. The structures were scaled by 0.995 for PBEsol and 1.014 for RPBE, which brings the pure host to that functional's own volume. There is no spin–orbit coupling, and no vibration or temperature. Neighbours are listed out to 3.28 Å, or to 1.22 times the nearest one's distance if that is more.", "known_errors": "These segregation energies haven't been checked against measurements. Wider or longer cells, or denser k-meshes, moved the energies of ten substitutional solutes in nonmagnetic elemental metals by 0.005 eV (5%) on average, and at most by 0.02. Larger cells weren't tried in compounds. A search with three times the starts and no symmetry changed one of 13 cases drawn at random, none of them an interstitial, by over 0.01 eV. That was Ni in TiN, by 0.06, which can leave its site in several directions. A metal's expansion is an estimate, corrected by the finer mesh's stress and a guessed stiffness, and can differ by 0.05 Å from its relaxed structure's.", "segregation_energy_on_the_site_nearest_the_fault's_middle_eV": {"r2SCAN": -0.142, "PBEsol": -0.159, "RPBE": -0.126}, "agreement": "The methods agree on the sign. They span 0.033, or 23% of their mean size.", "lowest_site_near_the_fault": {"height_ang": -3.32, "segregation_energy_eV": {"r2SCAN": -0.157, "PBEsol": -0.146, "RPBE": -0.135}}, "sites": [{"height_ang": -1.14, "segregation_energy_eV": {"r2SCAN": -0.142, "PBEsol": -0.159, "RPBE": -0.126}, "r2SCAN": {"without_the_guest": {"neighbours_ang": "2 Rh at 2.649, 3 Rh at 2.680, 6 Rh at 2.688, 1 Rh at 3.193", "bader_charge_e": -0.01}, "neighbours_ang": "2 Rh at 2.663, 2 Rh at 2.712, 2 Rh at 2.720, 2 Rh at 2.729, 2 Rh at 2.768, 1 Rh at 2.782, 1 Rh at 3.100, 1 Rh at 3.241", "move_off_the_site_ang": 0.1, "bader_charge_e": 1.72, "segregation_on_the_coarser_mesh_eV": -0.154}}, {"height_ang": -3.32, "segregation_energy_eV": {"r2SCAN": -0.157, "PBEsol": -0.146, "RPBE": -0.135}, "r2SCAN": {"without_the_guest": {"neighbours_ang": "3 Rh at 2.680, 9 Rh at 2.687", "bader_charge_e": 0.01}, "neighbours_ang": "4 Rh at 2.703, 5 Rh at 2.712, 2 Rh at 2.751, 1 Rh at 2.764", "move_off_the_site_ang": 0.05, "bader_charge_e": 1.72, "segregation_on_the_coarser_mesh_eV": -0.168}}, {"height_ang": -5.52, "segregation_energy_eV": {"r2SCAN": 0.035}, "r2SCAN": {"without_the_guest": {"neighbours_ang": "12 Rh at 2.687", "bader_charge_e": 0.0}, "neighbours_ang": "4 Rh at 2.708, 2 Rh at 2.713, 5 Rh at 2.725, 1 Rh at 2.727", "move_off_the_site_ang": 0.01, "bader_charge_e": 1.72, "segregation_on_the_coarser_mesh_eV": 0.031}}, {"height_ang": -7.71, "segregation_energy_eV": {"r2SCAN": 0.021}, "r2SCAN": {"without_the_guest": {"neighbours_ang": "12 Rh at 2.688", "bader_charge_e": 0.0}, "neighbours_ang": "6 Rh at 2.710, 6 Rh at 2.727", "move_off_the_site_ang": 0.0, "bader_charge_e": 1.72, "segregation_on_the_coarser_mesh_eV": 0.02}}, {"height_ang": -9.91, "role": "the reference", "stands_at_eV": 0.0, "r2SCAN": {"without_the_guest": {"neighbours_ang": "12 Rh at 2.688", "bader_charge_e": 0.0}, "neighbours_ang": "6 Rh at 2.710, 6 Rh at 2.726", "move_off_the_site_ang": 0.0, "bader_charge_e": 1.72}}], "change_in_the_fault's_energy_for_each_percent_of_those_sites_mJ_per_m2": {"about": "It's an estimate for dilute guests spread at random, with no segregation. One part sums the energies on the 6 atomic planes of Rh nearest the fault, and is uncertain by about 3.2, from the reference alone. The other is from the fault's own stress, as each per cent changes the lattice by +0.149%, taken as alike along all axes.", "r2SCAN": -14.0, "its_parts": {"from_the_sites": -13.6, "from_the_lattice": -0.5}}, "relaxation_volume_at_the_reference_from_the_cell's_pressure_r2SCAN_ang3": 6.2, "clean_fault_r2SCAN": {"energy_mJ_per_m2": 496, "expansion_along_the_normal_ang": 0.06, "volume_for_each_site_ang3": 13.77}, "perfect_crystal_r2SCAN": {"space_group": "Fm-3m (225)", "unstrained_cell_to_which_the_indices_refer": {"a_ang": 3.801, "b_ang": 3.801, "c_ang": 3.801, "alpha": 90.0, "beta": 90.0, "gamma": 90.0}, "bulk_modulus_at_fixed_shape_and_sites_GPa": 281}, "structures_r2SCAN": {"about": "The atoms are those nearest the guest, in Å from it, with z along the fault's normal.", "cell_ang": [[8.063, -4.655, 0.0], [0.0, 9.311, 0.0], [-0.591, 1.21, 22.007]], "at_a_height_of_-1.14_ang": ["Zr 0.000 0.000 0.000", "Rh -0.605 1.273 2.259", "Rh 0.799 -1.160 2.261", "Rh 1.354 -2.347 -0.084", "Rh -1.357 2.346 -0.088", "Rh -2.717 0.012 -0.122", "Rh -1.351 -2.358 -0.120", "Rh 2.725 0.008 -0.116", "Rh 1.369 2.358 -0.116", "Rh 1.353 -0.777 -2.286", "Rh 0.002 1.562 -2.287", "Rh -1.348 -0.777 -2.306", "Rh -1.924 -1.110 2.163", "Rh 2.077 1.200 2.178", "Rh 0.008 -3.092 -2.281", "Rh -2.676 1.554 -2.282", "Rh 2.685 1.551 -2.285", "Rh -0.586 -3.438 2.181", "Rh -3.272 1.214 2.181", "Rh 3.440 -1.106 2.182", "Rh 0.762 3.533 2.181", "Rh -0.587 -0.338 4.377", "Rh 2.100 -3.454 2.196", "Rh -1.941 3.546 2.195", "Rh -4.022 -2.322 -0.102", "Rh 4.032 -2.321 -0.101", "Rh 0.006 -4.657 -0.102", "Rh 2.695 -3.100 -2.287", "Rh -2.689 -3.101 -2.294", "Rh -1.336 3.885 -2.288"], "at_the_reference": ["Zr 0.000 0.000 0.000", "Rh -1.355 -2.345 0.000", "Rh 1.355 2.347 -0.001", "Rh 2.710 0.001 0.000", "Rh 1.356 -2.346 0.001", "Rh -2.711 0.001 -0.001", "Rh -1.356 2.348 -0.002", "Rh 0.000 -1.569 2.228", "Rh 1.359 -0.783 -2.229", "Rh -1.359 0.785 2.229", "Rh -1.359 -0.784 -2.229", "Rh 0.001 1.571 -2.229", "Rh 1.360 0.786 2.230", "Rh -2.682 -1.547 2.193", "Rh 0.000 -3.096 -2.193", "Rh 2.681 -1.548 2.194", "Rh 2.682 1.549 -2.193", "Rh -2.682 1.549 -2.194", "Rh 0.000 3.097 2.193", "Rh -4.032 -2.327 0.000", "Rh 0.000 -4.655 -0.001", "Rh -4.032 2.329 0.000", "Rh -2.693 -3.104 -2.203", "Rh 2.693 -3.104 -2.202", "Rh 2.693 3.105 2.202", "Rh 4.036 -0.779 -2.202", "Rh 1.342 -3.885 2.202", "Rh -4.035 0.781 2.201", "Rh -2.694 3.105 2.201", "Rh -1.342 3.885 -2.203"]}, "run_times": ["r²SCAN relaxation of the perfect crystal, in the DFT code (1 atoms): 13 s on 8 vCPUs (AMD EPYC).", "r²SCAN single points of the perfect crystal, in the DFT code (10 atoms): 175 s on 8 vCPUs (AMD EPYC).", "r²SCAN relaxations and single points along a slip, in the DFT code, 2 runs (10 atoms): 179 to 1,861 s each on 16 vCPUs (AMD EPYC).", "a search of a guest's sites and forms on the learned potential PET-MAD (120 atoms): 58 s on 16 vCPUs (AMD EPYC).", "r²SCAN runs of the wide cell without a guest, in the DFT code, 2 runs (120 atoms): 327 to 1,125 s each on 16 vCPUs (AMD EPYC).", "r²SCAN relaxation and single point of a guest at one site, in the DFT code, 5 runs (120 atoms): 2,044 to 2,336 s each on 16 vCPUs (AMD EPYC).", "PBEsol search for the perfect crystal's volume, in the DFT code (1 atoms): 7 s on 8 vCPUs (AMD EPYC).", "PBEsol single points on r²SCAN's structures, in the DFT code, 3 runs (120 atoms): 844 to 1,024 s each on 16 vCPUs (AMD EPYC).", "RPBE search for the perfect crystal's volume, in the DFT code (1 atoms): 8 s on 8 vCPUs (AMD EPYC).", "RPBE single points on r²SCAN's structures, in the DFT code, 3 runs (120 atoms): 816 to 885 s each on 16 vCPUs (AMD EPYC)."]}